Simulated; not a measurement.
{"film": "amorphous In–Ga–Zn oxide (In:Ga:Zn = 5:1:3)", "defect": "one F in place of an O", "series": "F atoms in place of O in amorphous In–Ga–Zn oxide (In:Ga:Zn = 5:1:3), from site to site", "method": "Plane-wave PAW DFT in our DFT code, at the one k-point (¼, ¼, ¼) and at the film's own fixed lattice. r²SCAN found the structures, with the middle of a smooth cutoff at 330 eV in the searches and then at 540 eV. HSE06, DD-PBE0 and HISS are single points at those structures, at 510 eV. DD-PBE0 has 1/ε∞ = 0.255 of exact exchange, by the film's calculated ε∞, and HISS is a double range-separated hybrid. An even number of electrons was relaxed without spin, and then tested for a lower magnetic state in r²SCAN, but not in the hybrids. \"HSE06, relaxed\" is no single point, but has each structure converged again in HSE06. At each charge DFT relaxed starting structures about the site. Where a first round of those gave a form of the wanted sort, with an even number of electrons, a learned potential proposed more. The lowest form of that sort was taken, which needn't be the lowest in the cell. Where hops were searched, it then settled, step by step, into any lower minimum that it reaches with its charge kept, either over less than 0.2 eV or, if that minimum is no hop away, by a way no higher than its lowest hop. The film wasn't annealed about it. At +1 it's the ion F⁻ at the chosen O's site, or within 2.5 Å of it. At −1, r²SCAN searched for a form that traps two further electrons on metals, of which one lies within 4.2 Å of that site or of the ion. Where there is none, or the level (+1/−1) lies over the conduction edge, it's a shallow donor as far as this search shows, and any such trap is at most metastable. Its starts had the ion at or beside its site, so that form and level are for an ion that has had no time to diffuse away. Parting into a neutral vacancy and a distant ion is often lower, and is estimated apart, where both were calculated. That adds the vacancy's formation energy to that of the added ion that is its cell's lowest in r²SCAN, with no interaction or barrier. Charge 0 wasn't searched, since all three traps of one electron that we tested gave it to the band in a larger cell. A hop moves the defect by over 1.5 Å, or changes which anions are bonded to each other. It keeps its charge all the way, and in r²SCAN has a barrier back of at least 0.15 eV. Ways on which the charge leaves for a band weren't aimed at, and don't count. A move of under 2.5 Å counts only if the ion both loses a metal and gains one. Changing places with an O was hardly searched. A hop may only cross the void that it's in, and leaving that can take several times as much, so the lowest doesn't show how mobile it is. Its hops were aimed at places between the film's atoms. Most leave its own site vacant, though an O may move in. Those by way of a second vacancy, which may be far lower, weren't searched. A hop's barrier is r²SCAN's highest saddle over the start, with no zero-point energy or correction for images. Where it has several, those within 0.1 eV of that one were tested too, and some lower ones, as where its prefactor is large. Its rate adds the waiting time over any of them that lengthens the wait by a quarter or more in some method. An untested one may still be the slowest. A rate is along that one way, and counts no time in any minimum but the start. A hop's end may fall further. A single hop may be undone, so these aren't the activation energies of diffusion. Climbing-image nudged elastic bands (NEBs) ran towards the likeliest neighbouring minima. A saddle was sought at each hump, and any that converged was relaxed down both sides, until saddles, or NEBs with no hump, joined the two ends, or a few rounds had run. The lowest hops found are given, with each sort of end in turn. Rates are from harmonic transition-state theory with quantum modes and no thermal expansion, times Skodje and Truhlar's tunnelling factor for a parabolic barrier. A prefactor is one saddle's rate divided by exp(−barrier/kT), so it includes the zero-point energy, which the barrier leaves out. Every method's rate has r²SCAN's prefactor, in which any other mode within 15 cm⁻¹ of zero counts as 15. The modes are the whole cell's, at the lower cutoff. Structures and charges are r²SCAN's. A way that was still unjoined after a few rounds of NEBs was dropped, unless those put it under every joined hop, in which case more were run. In, Ga and Zn count as bonded to O, F or N within 2.65, 2.35 and 2.5 Å, and to Cl within 0.35 more. Two anions are bonded within 2.1 Å, or 2.3 with Cl. A metal's count of O leaves out an added O₂. Its bond to O is broken or made if it passes that length by 0.15 Å on both sides.", "film's_making": "The film is modelled by 6 cubic, periodic and stoichiometric cells of 168 atoms, with no surface and no hydrogen of their own. A learned potential cooled each from a melt, at 10 K/ps from 1,900 to 700 K, at no pressure. 2 more of this film's cells were dropped for beginning to crystallise. r²SCAN relaxed the cells to zero pressure, though a cube keeps a shear stress of about 1 GPa, and aged them: it put a vacancy (neutral, and +2) or a proton at each O, or a hydride beside each metal atom, relaxed, undid that and relaxed again, and kept any form that was over 0.04 eV lower with no O–O or metal–metal bond. A wider search can still find lower ones. A sputtered or ALD film isn't made so, and its structure may differ.", "known_errors": "At 14 sites of seven such defects in two compositions, r²SCAN's search was repeated with about twice the starts and paths. Two, of F and Cl in an O's place, found lower starts and hadn't ended. Of the others' 14 lowest barriers, eight stayed within 0.05 eV, and six fell, by 3 to 23%, so a lower hop is often missed. Converged again in cells four times as large, in r²SCAN at the lower cutoff, 13 barriers moved by 0.06 eV (root mean square; 4% of their mean), and one of them by about 20%. Another, which moves 26 atoms, didn't converge there. At the same structures, 94 r²SCAN barriers, none of them O₂'s, differed in VASP by 0.05 eV (root mean square; 4% of their mean), and the oxide ion's by 9%. Against the RPA at the same structures, 131 barriers of F, Cl, N₂ and the oxide ion differed by 8% in r²SCAN, 4% in HSE06, 5% in DD-PBE0 and 14% in HISS (root mean squares, over their mean of 1.3 eV). These defects' prefactors weren't tested, and nor was the harmonic approximation.", "lab_check": "We know of no measured barrier or rate that is surely this defect's, so these values are unchecked.", "cell": {"atoms": "In40 Ga8 Zn24 O96", "side_Å": 12.97, "film's_density_g/cm³": 6.31}, "site": "cell 2, site 94 (In3Zn), an O that was chosen at random, apart from its cell's others", "charges": [{"charge": "+1", "start": {"it_is": "a fluoride ion", "its_anions": [{"atom": "F", "its_metals_(and_how_many_O_each_has)": "In at 2.11 Å (5 O), In at 2.21 Å (5 O)", "Bader_charge_e": -0.79}]}, "search": "18 relaxations at neighbouring places, 9 NEBs and 6 saddles, some of which may be the same", "hops": [{"hop": "F moves to another place", "its_move_Å": 2.45, "its_metals": {"kept": "none", "lost": "In2", "gained": "InZn"}, "from_its_site_at_the_start_and_the_end_Å": [0.5, 2.6], "an_O_ends_within_1_Å_of_where_it_was": false, "saddles_on_the_way": 1, "film's_change": {"furthest_move": "F by 2.45 Å", "move_over_0.5_Å": "1 F, 2 Zn, 2 O and 3 In", "bonds_broken": "1 In–O and 3 Zn–O", "bonds_made": "2 In–O and 2 Zn–O"}, "saddle": {"its_unstable_mode_moves_most": "F", "its_anions": [{"atom": "F", "its_metals_(and_how_many_O_each_has)": "In at 2.18 Å (5 O)", "Bader_charge_e": -0.81}], "atoms_within_3.5_Å_of_the_moving_F_xyz": "F 0.00 0.00 0.00; In -1.93 1.00 -0.18; Zn 1.51 2.03 -0.09; O 0.65 1.59 -2.02; Zn -0.95 -2.00 1.57; O -2.47 -0.66 1.04; O -2.16 -0.46 -1.80; O -1.26 2.09 1.58; In -0.32 -0.07 -3.00; O -0.03 -1.00 2.87; Zn -1.27 0.53 2.87; O 2.64 -0.97 1.60; O 1.83 2.17 1.80", "imaginary_wavenumber_cm⁻¹": 108}, "end": {"it_is": "a fluoride ion", "its_anions": [{"atom": "F", "its_metals_(and_how_many_O_each_has)": "Zn at 2.01 Å (3 O), In at 2.16 Å (5 O)", "Bader_charge_e": -0.79}]}, "end_over_the_start_eV": {"r²SCAN": 1.34, "HSE06": 1.35, "DD-PBE0": 1.36, "HISS": 1.51, "HSE06, relaxed": 1.35}, "barrier_eV": {"r²SCAN": 1.55, "HSE06": 1.65, "DD-PBE0": 1.66, "HISS": 1.88, "HSE06, relaxed": 1.65}, "barrier's_range_across_methods": {"eV": 0.33, "percent_of_their_mean": 20}, "zero-point_change_eV": -0.06, "rates": {"100 °C": {"prefactor_THz": 720.0, "log10_of_the_rate_per_second": {"r²SCAN": -6.1, "HSE06": -7.4, "DD-PBE0": -7.6, "HISS": -10.6, "HSE06, relaxed": -7.5}, "range_in_decades": 4.5}, "250 °C": {"prefactor_THz": 600.0, "log10_of_the_rate_per_second": {"r²SCAN": -0.2, "HSE06": -1.1, "DD-PBE0": -1.2, "HISS": -3.4, "HSE06, relaxed": -1.1}, "range_in_decades": 3.2}, "400 °C": {"prefactor_THz": 560.0, "log10_of_the_rate_per_second": {"r²SCAN": 3.1, "HSE06": 2.4, "DD-PBE0": 2.3, "HISS": 0.7, "HSE06, relaxed": 2.4}, "range_in_decades": 2.5}}}], "barriers_of_the_other_hops_that_were_found,_in_r²SCAN_at_the_lower_cutoff_eV": [1.93, 2.91]}], "note_on_the_runs": "A run of rough relaxations has up to four, with the time of all and the steps of the longest.", "run_times": ["rough r²SCAN relaxations of a search, in our DFT code, 5 runs (168 atoms): 900 to 2,533 s each on 4 vCPUs (AMD EPYC 9755, Intel Xeon).", "rough r²SCAN bands, with their saddles and descents, in our DFT code, 9 runs (168 atoms): 706 to 2,120 s each on 4 vCPUs (AMD EPYC, Intel Xeon).", "r²SCAN saddle search and single point, in our DFT code (168 atoms): 363 s on 8 vCPUs (AMD EPYC 9755).", "single points in HSE06, DD-PBE0, HISS, with the search for lower states, in our DFT code, 2 runs (168 atoms): 40 to 61 s each on one H100.", "HSE06 saddle search and single point, in our DFT code (168 atoms): 37 s on one H100.", "r²SCAN relaxation and single point, in our DFT code (168 atoms): 256 s on 8 vCPUs (AMD EPYC 9755).", "HSE06 relaxation and single point, in our DFT code (168 atoms): 24 s on one H100.", "the whole cell's rough r²SCAN force constants, by finite differences, in our DFT code, 2 runs (168 atoms): 195 s each on one H100."]}